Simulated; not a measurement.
{"reaction": "WOF4 + HBr → WOBrF3 + HF", "what": "Protolysis in the gas: the Br of HBr takes the place of F on W, and that leaves with its H.", "about": "One reaction of two uncharged molecules in the gas. The first is a precursor for atomic layer or chemical vapour deposition, a fragment of one or the product of its earlier exchanges, and the other a co-reactant, etchant, by-product or radical that it may meet. Such reactions run where doses overlap, and are only analogues of those on a surface. The reaction was listed by rule, so the same pair may react faster in another way, and its molecules may never have been made. Each is taken as a monomer, though some, such as BH3 and many of Al's, dimerise. Formulas show which atoms are joined, and no multiple bonds.", "method": {"program": "PySCF 2.15.1, in Gaussian basis sets with density fitting. Elements beyond Kr have scalar-relativistic core potentials, and lighter ones no relativity.", "search": "The learned potential OrbMol-v2 searched each molecule's shapes, conformers and spins. It sought the path from random guesses with the bonds half made, and by drawing the free molecules together, and followed each saddle down on both sides. Isomers of one complex are taken to interconvert freely.", "structures": "The lowest few forms of each molecule and the lowest path's saddles were relaxed in ωB97X-D3(BJ), in def2-TZVP with def2-SVP on C and H. So were that path's intermediates, and the reactants' complex and the deepest one where the potential binds them by over 34 kJ/mol, in one whole spin. That functional also gave the harmonic vibrations (by finite differences), the dipoles, the Mayer bond orders and the Hirshfeld charges, whose free atoms are spherical, spin-restricted Hartree–Fock ones.", "energies": "Single points on those structures in def2-TZVPD, with no counterpoise correction. ωB97M-V is the main method, and each molecule has the spin that is lowest in it. Open shells are unrestricted, and so is a singlet saddle, pair's complex or molecule with a partly filled d shell, where ωB97X-D3(BJ) finds that lower. Those states were tested for stability only in that functional, from which the others start. The d⁰ molecules of Cr, Ru and Os were tested too, unless a doubt says otherwise, but are taken as open shells only where all four functionals prefer that by 8 kJ/mol or more, since exact exchange favours it. Other singlet molecules are restricted and untested. r²SCAN has no exact exchange, and usually puts barriers too low. Spin–orbit coupling is left out, but for the levels of free O, OH and halogen atoms, which are from separate first-order PBE0 runs in our DFT code.", "CCSD(T)": "On restricted Hartree–Fock orbitals with a frozen core, in def2-TZVPP, plus MP2's change on going to def2-QZVPP. It isn't extrapolated to a complete basis. Transition metals' outer s and p shells, and the d shells of Ga to Br and In to I, are correlated in these valence bases with no counterpoise correction, which overbinds their saddles and complexes (by up to 26 kJ/mol, or 39%, in a few tests in MP2).", "thermal_terms": "Ideal gases at 1 bar, of rigid rotors with unscaled harmonic vibrations, each in one conformer. The entropy of modes under about 100 cm⁻¹ is damped by Grimme's formula. All the methods share these terms.", "rates": "Transition-state theory from the free reactants over each saddle, with Eckart's tunnelling. That is in series with their meeting, as hard spheres 5 Å across, and with the products' parting, by detailed balance with such a meeting (or for a single product, with its falling apart at kT/h). They're forward rates, in the limit of high pressure, with any complex in a steady state. An error of 10 kJ/mol changes one eightfold at 300 °C. The shared entropies' error can be tenfold too, and isn't in the spread."}, "known_errors": ["Against measurements on small molecules, ωB97M-V missed three of our five marks. Its reaction enthalpies are off by 7 kJ/mol on average (8%) in 27 cases with no transition metal, which passed, and by 20 (24%) in 14 with one, which missed. Its 16 rates of abstraction are off threefold on average, which passed. Its 12 other rates are off twentyfold, and their changes between like cases by 106%, which missed. The worst are its only two of transition metals: Ti(NMe2)4 with NH3 is ten million times too slow, for no known reason, and Fe(CO)4 with H2, which changes spin, 20,000 times too fast. Its 20 activation energies are off by 7 kJ/mol (42%), which missed. In that order CCSD(T), which lacks that Ti case, is off by 6%, 16%, elevenfold, eightfold and 21%. Four more cases have no calculated rate. Nearly all the rates are of silanes and germanes, and none is of Mo, W, Ru, Rh or Ir, nor of an exchange between centres, a silylation, an addition to an oxo or a transfer of O.", "In 47 random cases with a rate, most of them small, a separate search from other random starts gave one over ten times higher in 1 (2%), by 300,000 times, and over ten times lower in 2.", "DFT refines only the potential's lowest saddle for a stage, unless that fails. "], "molecules": {"WOF4": {"spin": "singlet", "reacting_bonds": ["W–F 1.85 Å, order 1.02"], "charges_e": ["W +1.01"], "dipole_D": 0.39, "symmetry_number": 4}, "HBr": {"spin": "singlet", "reacting_bonds": ["H–Br 1.42 Å, order 0.99"], "dipole_D": 0.95, "symmetry_number": 1}, "WOBrF3": {"spin": "singlet", "reacting_bonds": ["W–Br 2.42 Å, order 1.12"], "charges_e": ["W +0.89"], "dipole_D": 0.73, "symmetry_number": 1}, "HF": {"spin": "singlet", "reacting_bonds": ["H–F 0.93 Å, order 0.97"], "dipole_D": 1.9, "symmetry_number": 1}}, "reaction_enthalpy_at_298_K_kJ_mol": {"ωB97M-V": 32.0, "PW6B95-D3(BJ)": 23.6, "PBE0-D3(BJ)": 21.6, "r²SCAN-D4": 31.4, "CCSD(T)": 24.1, "range": "10.4 kJ/mol, 39% of their mean size", "signs": "agree"}, "of_which_zero_point_kJ_mol": 4.4, "reaction_entropy_at_298_K_J_mol_K": 8.8, "ωB97M-V_reaction_free_energy_at_1_bar_kJ_mol": {"100 °C": 28.8, "200 °C": 28.0, "300 °C": 27.2, "400 °C": 26.4}, "paths": [{"whole_spin": "singlet", "tries": 192, "path": "The lowest found. A lower one may exist.", "stages": [{"saddle_between": "the reactants' complex and the products' complex, by descents in DFT", "imaginary_mode_cm-1": "419i", "enthalpy_over_the_free_reactants_at_298_K_kJ_mol": {"ωB97M-V": 45.8, "PW6B95-D3(BJ)": 46.6, "PBE0-D3(BJ)": 39.9, "r²SCAN-D4": 35.4, "CCSD(T)": 42.6, "range": "11.2 kJ/mol, 27% of their mean size", "signs": "agree"}, "of_which_zero_point_kJ_mol": 2.0, "entropy_at_298_K_J_mol_K": -143.9, "parting": ["W–F 2.09 Å, order 0.51", "H–Br 1.73 Å, order 0.47"], "forming": ["W–Br 2.76 Å, order 0.51", "H–F 1.14 Å, order 0.48"], "charge_on_the_first_reactants_atoms_e": 0.02, "structure_Å": "W 0.00 0.00 0.00; F 1.49 -0.30 1.01; F -1.36 0.71 -1.42; F 0.60 -1.07 -1.38; F -0.47 1.51 0.94; O -1.13 -1.04 0.64; Br 1.09 1.93 -1.65; H -0.55 1.41 -1.82"}], "lowest_complexes_found": [{"what": "the products' complex", "enthalpy_over_the_free_reactants_at_298_K_kJ_mol": {"ωB97M-V": -4.9, "PW6B95-D3(BJ)": -8.0, "PBE0-D3(BJ)": -8.4, "r²SCAN-D4": -5.6, "range": "3.5 kJ/mol, of values near zero", "signs": "agree"}, "entropy_at_298_K_J_mol_K": -119.8, "parting": ["W–F 2.50 Å, order 0.18", "H–Br 2.61 Å, order 0.03"], "forming": ["W–Br 2.47 Å, order 0.98", "H–F 0.94 Å, order 0.91"], "charge_on_the_first_reactants_atoms_e": -0.09}]}], "rates": {"°C": [100, 200, 300, 400], "log10_rate_constant_cm3_per_molecule_and_s": {"ωB97M-V": [-20.3, -18.8, -17.8, -17.0], "PW6B95-D3(BJ)": [-20.4, -18.9, -17.8, -17.1], "PBE0-D3(BJ)": [-19.5, -18.1, -17.2, -16.6], "r²SCAN-D4": [-18.8, -17.6, -16.8, -16.2], "CCSD(T)": [-19.8, -18.4, -17.5, -16.8], "range": [1.6, 1.3, 1.0, 0.9]}, "ωB97M-V_log10_chance_per_collision": [-10.7, -9.3, -8.3, -7.6], "ωB97M-V_limited_at_300_°C_by": "a saddle", "ωB97M-V_tunnelling_factor_at_the_highest_saddle": [1.1, 1.1, 1.1, 1.0]}, "run_times": ["search over shapes, conformers and spins, with the learned potential OrbMol-v2, 4 runs (2 to 6 atoms): 12 to 19 s each on 4 vCPUs (AMD EPYC).", "ωB97X-D3(BJ) relaxations and vibrations, and single points in four functionals, in PySCF, 2 runs (6 atoms): 185 to 276 s each on 8 vCPUs (AMD EPYC, Intel Xeon).", "ωB97X-D3(BJ) relaxations and vibrations, and single points in four functionals, in PySCF, 2 runs (2 atoms): 10 s each on 4 vCPUs (AMD EPYC).", "search for a reaction's path, with the learned potential OrbMol-v2, 2 runs (8 atoms): 134 to 338 s each on 16 vCPUs (AMD EPYC).", "ωB97X-D3(BJ) saddle search and vibrations, and single points in four functionals, in PySCF (8 atoms): 2,747 s on 8 vCPUs (AMD EPYC).", "ωB97X-D3(BJ) relaxation of a complex, its vibrations, and single points in four functionals, in PySCF (8 atoms): 1,266 s on 8 vCPUs (AMD EPYC).", "CCSD(T) in a triple-zeta basis, and MP2 in that and a quadruple-zeta one, in PySCF, 2 runs (6 to 8 atoms): 593 to 1,287 s each on 16 vCPUs (AMD EPYC).", "CCSD(T) in a triple-zeta basis, and MP2 in that and a quadruple-zeta one, in PySCF (6 atoms): 486 s on 8 vCPUs (AMD EPYC).", "CCSD(T) in a triple-zeta basis, and MP2 in that and a quadruple-zeta one, in PySCF, 2 runs (2 atoms): 4 to 6 s each on 4 vCPUs (AMD EPYC)."]}